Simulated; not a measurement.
{"reaction": "Cu(dmap)2 + SiH(CH3)3 → CuH(dmap) + Si(CH3)3(OCH(CH2N(CH3)2)(CH3))", "what": "Exchange of ligands in the gas: dmap on Cu changes places with H on the Si of SiH(CH3)3.", "abbreviations": {"dmap": "1-dimethylamino-2-propoxide, C5H12NO"}, "about": "One reaction of two uncharged molecules in the gas. The first is a precursor for atomic layer or chemical vapour deposition, a fragment of one or the product of its earlier exchanges, and the other a co-reactant, etchant, by-product or radical that it may meet. Such reactions run where doses overlap, and are only analogues of those on a surface. The reaction was listed by rule, so the same pair may react faster in another way, and its molecules may never have been made. Each is taken as a monomer, though some, such as BH3 and many of Al's, dimerise. Formulas show which atoms are joined, and no multiple bonds.", "method": {"program": "PySCF 2.15.1, in Gaussian basis sets with density fitting. Elements beyond Kr have scalar-relativistic core potentials, and lighter ones no relativity.", "search": "The learned potential OrbMol-v2 searched each molecule's shapes, conformers and spins. It sought the path from random guesses with the bonds half made, and by drawing the free molecules together, and followed each saddle down on both sides. Isomers of one complex are taken to interconvert freely.", "structures": "The lowest few forms of each molecule and the lowest path's saddles were relaxed in ωB97X-D3(BJ), in def2-TZVP with def2-SVP on C and H. So were that path's intermediates, and the reactants' complex and the deepest one where the potential binds them by over 34 kJ/mol, in one whole spin. That functional also gave the harmonic vibrations (by finite differences), the dipoles, the Mayer bond orders and the Hirshfeld charges, whose free atoms are spherical, spin-restricted Hartree–Fock ones.", "energies": "Single points on those structures in def2-TZVPD, with no counterpoise correction. ωB97M-V is the main method, and each molecule has the spin that is lowest in it. Open shells are unrestricted, and so is a singlet saddle, pair's complex or molecule with a partly filled d shell, where ωB97X-D3(BJ) finds that lower. Those states were tested for stability only in that functional, from which the others start. The d⁰ molecules of Cr, Ru and Os were tested too, unless a doubt says otherwise, but are taken as open shells only where all four functionals prefer that by 8 kJ/mol or more, since exact exchange favours it. Other singlet molecules are restricted and untested. r²SCAN has no exact exchange, and usually puts barriers too low. Spin–orbit coupling is left out, but for the levels of free O, OH and halogen atoms, which are from separate first-order PBE0 runs in our DFT code.", "thermal_terms": "Ideal gases at 1 bar, of rigid rotors with unscaled harmonic vibrations, each in one conformer. The entropy of modes under about 100 cm⁻¹ is damped by Grimme's formula. All the methods share these terms.", "rates": "Transition-state theory from the free reactants over each saddle, with Eckart's tunnelling. That is in series with their meeting, as hard spheres 5 Å across, and with the products' parting, by detailed balance with such a meeting (or for a single product, with its falling apart at kT/h). They're forward rates, in the limit of high pressure, with any complex in a steady state. An error of 10 kJ/mol changes one eightfold at 300 °C. The shared entropies' error can be tenfold too, and isn't in the spread."}, "known_errors": ["Against measurements on small molecules, ωB97M-V missed three of our five marks. Its reaction enthalpies are off by 7 kJ/mol on average (8%) in 27 cases with no transition metal, which passed, and by 20 (24%) in 14 with one, which missed. Its 16 rates of abstraction are off threefold on average, which passed. Its 12 other rates are off twentyfold, and their changes between like cases by 106%, which missed. The worst are its only two of transition metals: Ti(NMe2)4 with NH3 is ten million times too slow, for no known reason, and Fe(CO)4 with H2, which changes spin, 20,000 times too fast. Its 20 activation energies are off by 7 kJ/mol (42%), which missed. In that order CCSD(T), which lacks that Ti case, is off by 6%, 16%, elevenfold, eightfold and 21%. Four more cases have no calculated rate. Nearly all the rates are of silanes and germanes, and none is of Mo, W, Ru, Rh or Ir, nor of an exchange between centres, a silylation, an addition to an oxo or a transfer of O.", "In 47 random cases with a rate, most of them small, a separate search from other random starts gave one over ten times higher in 1 (2%), by 300,000 times, and over ten times lower in 2.", "DFT refines only the potential's lowest saddle for a stage, unless that fails. "], "molecules": {"Cu(dmap)2": {"spin": "doublet", "reacting_bonds": ["Cu–O 1.88 Å, order 0.75; summed over that group's 2 donor atoms, 1.17"], "charges_e": ["Cu +0.57"], "dipole_D": 0.18, "symmetry_number": 2}, "SiH(CH3)3": {"spin": "singlet", "reacting_bonds": ["Si–H 1.49 Å, order 0.94"], "charges_e": ["Si +0.36"], "dipole_D": 0.64, "symmetry_number": 3}, "CuH(dmap)": {"spin": "doublet", "reacting_bonds": ["Cu–H 1.52 Å, order 0.94"], "charges_e": ["Cu +0.47"], "dipole_D": 4.64, "symmetry_number": 1}, "Si(CH3)3(OCH(CH2N(CH3)2)(CH3))": {"spin": "singlet", "reacting_bonds": ["Si–O 1.66 Å, order 1.11"], "charges_e": ["Si +0.43"], "dipole_D": 1.81, "symmetry_number": 1}}, "reaction_enthalpy_at_298_K_kJ_mol": {"ωB97M-V": 34.7, "PW6B95-D3(BJ)": 39.4, "PBE0-D3(BJ)": 39.7, "r²SCAN-D4": 44.3, "range": "9.6 kJ/mol, 24% of their mean size", "signs": "agree"}, "of_which_zero_point_kJ_mol": -4.1, "reaction_entropy_at_298_K_J_mol_K": 37.5, "ωB97M-V_reaction_free_energy_at_1_bar_kJ_mol": {"100 °C": 20.9, "200 °C": 17.4, "300 °C": 13.9, "400 °C": 10.4}, "paths": [{"whole_spin": "doublet", "tries": 200, "path": "The lowest found. A lower one may exist.", "stages": [{"saddle_between": "the reactants' complex and the products' complex, by descents on the potential, whose saddle is like this one", "imaginary_mode_cm-1": "90i", "enthalpy_over_the_free_reactants_at_298_K_kJ_mol": {"ωB97M-V": 39.7, "PW6B95-D3(BJ)": 37.2, "PBE0-D3(BJ)": 37.5, "r²SCAN-D4": 39.4, "range": "2.5 kJ/mol, 7% of their mean size", "signs": "agree"}, "of_which_zero_point_kJ_mol": 4.1, "entropy_at_298_K_J_mol_K": -196.3, "parting": ["Cu–O 1.96 Å, order 0.39; summed over that group's 2 donor atoms, 0.72", "Si–H 1.67 Å, order 0.52"], "forming": ["Cu–H 1.67 Å, order 0.42", "Si–O 1.90 Å, order 0.55"], "other_bonds_between_the_two": ["Cu–Si 2.77 Å, order 0.29"], "charge_on_the_first_reactants_atoms_e": 0.2, "spin_on_them": 0.91, "structure_Å": "Cu 0.00 0.00 0.00; C -0.59 0.98 -3.93; H 0.11 1.36 -4.69; H -1.36 1.75 -3.74; H -1.09 0.08 -4.32; C 0.13 0.63 -2.62; H 0.91 -0.12 -2.86; O -0.78 0.13 -1.69; C 0.83 1.88 -2.05; H 0.05 2.64 -1.88; H 1.58 2.29 -2.75; N 1.44 1.57 -0.75; C 2.74 0.90 -0.90; H 3.11 0.60 0.09; H 2.63 0.00 -1.51; H 3.48 1.57 -1.38; C 1.59 2.75 0.10; H 0.62 3.25 0.22; H 1.96 2.45 1.09; H 2.30 3.49 -0.33; C 0.69 0.64 4.02; H 1.32 1.46 3.66; H 1.34 -0.15 4.41; H 0.06 1.01 4.84; C -0.16 0.10 2.88; H -0.77 -0.74 3.25; O 0.66 -0.35 1.81; C -1.11 1.17 2.33; H -0.53 2.10 2.17; H -1.90 1.39 3.07; N -1.67 0.78 1.03; C -2.61 -0.34 1.14; H -2.12 -1.21 1.59; H -3.50 -0.08 1.74; H -2.93 -0.63 0.12; C -2.31 1.90 0.34; H -3.22 2.25 0.88; H -1.60 2.74 0.28; H -2.56 1.59 -0.68; C 3.07 -1.89 1.56; H 3.47 -2.79 2.06; H 3.32 -1.01 2.18; H 3.59 -1.80 0.59; Si 1.22 -2.10 1.33; H 0.94 -1.37 -0.14; C 1.02 -3.68 0.27; H 1.57 -3.58 -0.68; H 1.37 -4.59 0.78; H -0.04 -3.83 0.00; C 0.48 -2.85 2.93; H 0.91 -3.85 3.04; H -0.62 -2.99 2.86; H 0.69 -2.29 3.85"}], "lowest_complexes_found": [{"what": "the products' complex", "enthalpy_over_the_free_reactants_at_298_K_kJ_mol": {"ωB97M-V": -58.6, "PW6B95-D3(BJ)": -49.5, "PBE0-D3(BJ)": -46.4, "r²SCAN-D4": -45.8, "range": "12.8 kJ/mol, 26% of their mean size", "signs": "agree"}, "entropy_at_298_K_J_mol_K": -174.2, "parting": ["Cu–N 2.15 Å, order 0.28; summed over that group's 2 donor atoms, 0.32", "Si–H 3.57 Å, order 0.00"], "forming": ["Cu–H 1.56 Å, order 0.99", "Si–O 1.66 Å, order 1.05"], "charge_on_the_first_reactants_atoms_e": 0.09, "spin_on_them": 0.87}]}], "rates": {"°C": [100, 200, 300, 400], "log10_rate_constant_cm3_per_molecule_and_s": {"ωB97M-V": [-22.3, -21.0, -20.1, -19.5], "PW6B95-D3(BJ)": [-21.9, -20.7, -19.9, -19.3], "PBE0-D3(BJ)": [-22.0, -20.7, -19.9, -19.3], "r²SCAN-D4": [-22.2, -20.9, -20.1, -19.4], "range": [0.4, 0.3, 0.2, 0.2]}, "ωB97M-V_log10_chance_per_collision": [-12.7, -11.5, -10.6, -10.0], "ωB97M-V_limited_at_300_°C_by": "a saddle", "ωB97M-V_tunnelling_factor_at_the_highest_saddle": [1.0, 1.0, 1.0, 1.0]}, "run_times": ["search over shapes, conformers and spins, with the learned potential OrbMol-v2, 2 runs (32 to 39 atoms): 149 to 197 s each on 16 vCPUs (AMD EPYC).", "ωB97X-D3(BJ) relaxations and vibrations, and single points in four functionals, in PySCF (39 atoms): 6,426 s on 32 vCPUs (AMD EPYC).", "search over shapes, conformers and spins, with the learned potential OrbMol-v2, 2 runs (14 to 21 atoms): 17 to 55 s each on 4 vCPUs (AMD EPYC, Intel Xeon).", "ωB97X-D3(BJ) relaxations and vibrations, and single points in four functionals, in PySCF (14 atoms): 213 s on 4 vCPUs (AMD EPYC).", "ωB97X-D3(BJ) relaxations and vibrations, and single points in four functionals, in PySCF (21 atoms): 2,581 s on 8 vCPUs (AMD EPYC).", "ωB97X-D3(BJ) relaxations and vibrations, and single points in four functionals, in PySCF (32 atoms): 2,277 s on 16 vCPUs (AMD EPYC).", "search for a reaction's path, with the learned potential OrbMol-v2 (53 atoms): 7,863 s on 16 vCPUs (AMD EPYC).", "ωB97X-D3(BJ) saddle search and vibrations, and single points in four functionals, in PySCF (53 atoms): 31,455 s on 32 vCPUs (AMD EPYC).", "ωB97X-D3(BJ) relaxation of a complex, its vibrations, and single points in four functionals, in PySCF (53 atoms): 39,295 s on 32 vCPUs (AMD EPYC).", "search for a reaction's path, with the learned potential OrbMol-v2 (53 atoms): 5,269 s on 32 vCPUs (AMD EPYC)."]}